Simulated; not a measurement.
{"title": "Diffusion of Be through HfN, as an interstitial", "series": ["Be in conducting nitrides, between the sites", "Guests in HfN, between the sites"], "method": "Plane-wave PAW DFT in our DFT code, in a neutral periodic cell of the ideal crystal, of fixed size, at 0 K, with no zero-point energy or spin–orbit coupling. The learned potential PET-OMat-S 1.0 proposed starting structures, and gives none of the values. r²SCAN relaxed them with quicker settings: a 2×2×2 k-mesh, a smearing of 0.2 eV, coarser grids, larger cores for a host's late metals, and plane waves that fade out around 390 eV. r²SCAN's energies are single points at those structures, on a 6×6×6 mesh (interpolated from a coarser one) with that cutoff at 510 eV and a search for lower electronic and magnetic states, and are extrapolated from a smearing of 0.1 eV to none. PBEsol, RPBE and optB86b-vdW gave single points on the coarse mesh, with spin only where r²SCAN has moments and with those structures stretched to each one's own lattice, and take r²SCAN's correction for the mesh.", "search": "The potential found 10 forms and tried 35 paths between them. r²SCAN then made 10 relaxations, screened the saddles that could matter by single points, and made 1 climbing-image elastic band, from bent starts. No saddle's vibrations were calculated. The search lets the guest push out a host atom that stays near, but adds no other defect to the ideal crystal. This is diffusion through the perfect lattice, while in a real film grain boundaries are often much faster.", "definitions": "The migration barrier is the highest saddle of the lowest path found on which the guest can travel without end, over the defect's lowest form. The highest saddle over the guest's own element is the solution energy plus the barrier. The guest comes from hexagonal close-packed Be. A relaxation volume is by how much the defect would swell a free crystal, and directions are on the conventional cell's three axes.", "known_errors": "Interstitials' barriers in compounds haven't been checked against measurements. In tests, a final mesh 1.6 times as dense moved 9 barriers by 0.01 eV on average (0.4% of their size, and 0.03 eV at most), and 21 vacancies' formation energies by 0.03 eV on average (1.4% of their size, and 0.13 eV at most). Cells of twice the size moved 14 barriers by 0.09 eV on average (3.0% of their size, and 0.39 eV at most), and 12 vacancies' formation energies by 0.07 eV on average (2.3% of their size, and 0.29 eV at most). VASP in our DFT code's place moved 7 barriers by 0.01 eV on average (0.3% of their size, and 0.02 eV at most), and 4 vacancies' formation energies by 0.01 eV on average (0.3% of their size, and 0.02 eV at most). The search can miss a lower path or form. Of 53 routes that a test searched again, twice as hard and with other potentials, 4 ended with a saddle or a resting form over 0.1 eV lower, and 2 with one that much higher, by up to 23% of the barrier. ", "host": {"name": "HfN", "structure": "rock salt", "space_group": "Fm-3m (225)", "r²SCAN lattice constants, Å": [4.526, 4.526, 4.526], "r²SCAN bulk modulus, GPa": 282, "supercell": "128 sites, at least 12.8 Å from their images", "formation energy, eV per atom": {"r²SCAN": -1.88, "PBEsol": -1.88, "RPBE": -1.46, "optB86b-vdW": -1.88}, "r²SCAN mean Bader charges, e": {"Hf": 2.02, "N": -2.02}, "r²SCAN chemical potentials, in eV from the pure elements'": {"Hf-rich (where N vacancies cost nothing)": {"Hf": -0.43, "N": -3.33}, "N-rich (where Hf vacancies cost nothing)": {"Hf": -1.31, "N": -2.44}}}, "values": {"migration barrier, eV": {"r²SCAN": 1.95, "PBEsol": 1.42, "RPBE": 1.82, "optB86b-vdW": 1.43}, "solution energy, eV": {"r²SCAN": 4.87, "PBEsol": 5.17, "RPBE": 4.61, "optB86b-vdW": 5.08}, "highest saddle over the guest's own element, eV": {"r²SCAN": 6.82, "PBEsol": 6.59, "RPBE": 6.43, "optB86b-vdW": 6.51}, "directions": "That barrier is for travel in all three dimensions.", "with the guest never resting on a host atom's site": {"lowest such form over the lowest of all, eV": {"r²SCAN": 0.59, "PBEsol": 0.0, "RPBE": 0.53, "optB86b-vdW": 0.07}, "migration barrier from that form, eV": {"r²SCAN": 1.36, "PBEsol": 1.42, "RPBE": 1.29, "optB86b-vdW": 1.35}}, "agreement": "r²SCAN, PBEsol, RPBE and optB86b-vdW put the migration barrier from 1.42 to 1.95 eV, a spread of 27% of r²SCAN's value."}, "rates": {"about": "Each is log₁₀ of a rate in s⁻¹, as ν exp(−E/kT) with that functional's energy. ν is 11 THz, the frequency in a sine-shaped well of the limiting hop's r²SCAN height, length and mass. That leaves out the entropy and the number of equivalent hops, which can add two or more decades, and an error of 0.1 eV is 0.75 decades at 400 °C.", "one interstitial's passages over the highest saddle": {"100 °C": {"r²SCAN": -13.3, "PBEsol": -6.1, "RPBE": -11.5, "optB86b-vdW": -6.2}, "400 °C": {"r²SCAN": -1.5, "PBEsol": 2.4, "RPBE": -0.6, "optB86b-vdW": 2.4}, "800 °C": {"r²SCAN": 3.9, "PBEsol": 6.4, "RPBE": 4.5, "optB86b-vdW": 6.3}}}, "the lowest form, in r²SCAN": {"form": "The guest is on a site of N, 0.06 Å from its centre. An atom of N lies off the sites, 1.55 Å from the guest.", "guest's nearest atoms' distances, Å": {"N": [1.55]}, "guest's Bader charge, e": -0.4, "guest's Bader volume, Å³": 8.8, "guest's moment, μB": 0.0, "relaxation volume, Å³": 16.1, "atoms around the guest (x y z from it, Å)": "N 0.90 -0.89 -0.90; Hf -2.34 0.05 0.05; Hf -0.04 0.04 2.34; Hf -0.04 2.34 0.04; Hf -0.11 -2.34 0.10; Hf -0.11 0.10 -2.34; Hf 2.35 0.11 0.11; N -0.04 -2.27 2.34; N -0.04 2.34 -2.27; N -2.34 0.04 -2.27; N -2.34 -2.27 0.04; N 2.27 0.03 2.34; N 2.27 2.34 0.03; N -2.32 0.03 2.32; N -2.32 2.32 0.03; N -0.03 2.33 2.33; N 2.39 0.18 -2.39; N 2.39 -2.39 0.18; N -0.19 -2.39 -2.39"}, "the highest saddle, in r²SCAN": {"on a hop in which": "the guest moves 2.26 Å", "guest's nearest atoms' distances, Å": {"N": [1.57, 1.57]}, "guest's Bader charge, e": 1.48, "guest's Bader volume, Å³": 2.0, "guest's moment, μB": 0.0, "relaxation volume, Å³": 10.6, "atoms around the guest (x y z from it, Å)": "N 1.11 0.00 -1.11; N -1.11 0.00 1.11; Hf -1.46 0.00 -1.46; Hf 1.46 0.01 1.46; Hf 1.12 -2.26 -1.12; Hf -1.12 -2.26 1.12; Hf 1.12 2.26 -1.11; Hf -1.11 2.26 1.12; N -1.17 -2.25 -1.17; N -1.17 2.25 -1.16; N 1.17 -2.25 1.17; N 1.17 2.25 1.17"}, "path": {"about": "Energies here are r²SCAN's with the quicker settings, over form A, which is the lowest with the final ones. These hops can be repeated without end, and each round advances the guest by 2.26 Å along [0 1 0] on average.", "forms": {"A": {"energy, eV": 0.0, "form": "The guest is on a site of N, 0.06 Å from its centre. An atom of N lies off the sites, 1.55 Å from the guest."}, "B": {"energy, eV": 0.74, "form": "The guest lies off the sites, 1.95 Å from the nearest."}}, "hops": [{"from": "B", "to": "B", "in which": "the guest moves 2.26 Å", "top, eV": 1.92}]}, "run_times": ["r²SCAN relaxation of the perfect supercell, in our DFT code (128 atoms): 129 s on 16 vCPUs (AMD EPYC).", "r²SCAN single points at the full cutoff, on the fine mesh with a search for lower electronic states, and on the coarse mesh, in our DFT code, 4 runs (128 to 129 atoms): 49 to 59 s each on one H100.", "single points in PBEsol, RPBE, optB86b-vdW, in our DFT code (128 atoms): 206 s on 8 vCPUs (AMD EPYC).", "relaxations of a reference crystal or molecule in each functional, in our DFT code, 8 runs (2 atoms): 6 to 22 s each on 8 vCPUs (AMD EPYC).", "a search for forms and paths with the learned potential PET-OMat-S 1.0, which only proposes structures (129 atoms): 821 s on 8 vCPUs (AMD EPYC).", "a stretch of the search for the lowest path, which is many r²SCAN relaxations and elastic bands, in our DFT code (129 atoms): 101 s on one H100.", "single points in PBEsol, RPBE, optB86b-vdW, in our DFT code (129 atoms): 26 s on one H100."]}